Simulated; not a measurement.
{"formula": "La3RuGa", "space_group": "Pnma", "property": "Bader charges", "method": {"name": "r²SCAN, with Bader's analysis of the density", "program": "our DFT code", "known_error": "In our tests on over 100 crystals, our DFT code's and VASP's mean charges of an element differed by 0.01 e in the median, and by about 0.3 e at most, in perchlorates, where our DFT code's match a calculation with all the electrons."}, "notes": ["Sites are numbered by element in the order of the structure's list, and are given only where an element's atoms differ by 0.05 e or more.", "A Bader charge is not an oxidation state: in a salt it's usually smaller, and in an alloy it also counts how the atoms share the space.", "Our own script averages the atoms' charges, and gives any maximum of the density on a bond between two like atoms of a non-metal or metalloid to those atoms.", "Electrons between the atoms, as in an electride, count as an atom's unless the density has a maximum there."], "structure": {"cell": {"a": 8.732, "b": 5.024, "c": 12.912}, "sites": [["La", "4c", 0.0128, 0.25, 0.1189], ["La", "4c", 0.1714, 0.25, 0.7162], ["La", "4c", 0.3711, 0.25, 0.9962], ["Ru", "4c", 0.2872, 0.25, 0.5415], ["Ga", "4c", 0.1504, 0.25, 0.3444]], "relaxed_in": "r²SCAN", "starting_structure": "a guess, made by putting other elements into another crystal's structure, and relaxing or resizing it with learned potentials"}, "values": {"mean_charges_e": {"La": 1.05, "Ru": -1.7, "Ga": -1.45}, "charges_of_unlike_sites_e": {"La1": 1.11, "La2": 0.99, "La3": 1.04}, "mean_basin_volumes_Å3": {"La": 26.4, "Ru": 29.7, "Ga": 32.7}}, "ground_state": {"method": "r²SCAN", "program": "our DFT code", "energy_above_hull_meV_per_atom": 0, "magnetic_order": "none"}, "run_times": {"this_property": ["Our DFT code, r²SCAN single point with Bader charges (20 atoms, 168 k-points): 21 s on 16 vCPUs (AMD EPYC)."]}}